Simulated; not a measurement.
{"material": "I4/mmm VNi₃(112) on Pnna SnWO₄(110)", "family": "metals on semiconductors and insulators", "design": {"substrate": "SnWO4", "film": "VNi3", "fit": 1}, "method": "One abrupt interface between two stoichiometric slabs in vacuum, at 0 K, with the film strained to the substrate. Indices are on the axes of each space group's standard setting. Each crystal was relaxed beforehand in r²SCAN+rVV10 in VASP. The learned potential PET-MAD ranked its faces and endings, and with D3 chose the arrangement, and but for magnetic metals and some other magnets set the film's thinning and inner displacements and each slab's far face, which DFT holds as they are. r²SCAN+rVV10 in our DFT code (PAW, 480 eV, dipole correction) relaxed up to 6 Å on each side of the interface, and the same atoms of each slab alone, for up to three pairs of endings. The values are those of the pair with the highest work of separation less the cost of its two cuts, which is the potential's less what the bare slabs gain in DFT. Band edges are those of the unstrained bulk crystals in HSE06, plus any spin–orbit shift from r²SCAN in VASP, lined up by the atoms' potentials in each slab's middle, and followed to the interface along any field there.", "check_against_measurements": {"summary": "The barriers were compared with published measurements on 249 pairs, whatever face was measured and with a pair's two barriers related by its measured gap, and were 0.45 eV off for electrons and 0.53 for holes (root mean square), with the largest misses on wide gaps. Their differences between two substrates under one metal beat predicting none, though for electrons only narrowly without the gaps of over 5 eV, but those between two metals on one substrate didn't: they were 0.44 eV off against 0.38, though 70% of those measured at 0.2 eV or more had the right sign. The works were compared with those of 62 pairs, mostly from liquid drops on ceramics or glass and then raised by 28% (the median by which the solid metals' calculated surface energies exceed their liquids' measured surface tensions), and were 0.76 J/m² too high on average, most of all on nitrides, SiC and diamond, and their differences were worse than predicting none (1.04 against 0.54 J/m²). The dipole is unchecked. Where two metals' barriers were calculated to differ by 0.65 eV or more, the measured difference was typically a third of that, so a ranking of metals is the calculation's, and may not hold in real contacts. The 25 electron barriers that were calculated at 0.6 eV or less, with 1.5 eV or more for holes, were 0.5 eV too low on average. About a fifth of the library was added after this comparison: most of its magnets, ordered alloys and semimetals, every crystal of over 24 atoms, and those with Pr, Nd or a noble gas. Eleven electron barriers with those metals, seven of them Cr's, were then 0.77 eV off, or 0.43 without Cr on BN, which was 2.2 eV too low. Three more were stopped unfinished.", "properties": {"electron barrier": {"bar": "missed, with an error in a change of substrate of 0.63 eV, against a bar of 0.40 and 1.31 for predicting no change", "least_change_taken_as_resolved": "0.65 eV"}, "hole barrier": {"bar": "missed, with an error in a change of substrate of 0.80 eV, against a bar of 0.40 and 1.71 for predicting no change", "least_change_taken_as_resolved": "0.8 eV"}}, "failed": {"a barrier's change between two metals on one substrate": "an error of 0.44 eV, against a bar of 0.40 and 0.38 for predicting no change", "work of separation": "an error in a change of 1.04 J/m², against a bar of 0.45 and 0.54 for predicting no change"}}, "known_limit": "Against measurements of liquid metals on crystals with a gap, this method's works of separation did worse than predicting no change. They are those of ideal, clean faces, and can be many times the measured ones, above all on diamond, SiC and nitrides.", "warnings": ["Nothing tests how far the two crystals would react in time, or whether this interface could be grown. Other faces, endings or oxygen contents can give very different values."], "caution": "Some of these results are doubtful; see the notes after them.", "substrate": {"formula": "SnWO4", "space_group": "Pnna", "lattice_lengths_A": [5.564, 11.667, 4.98], "face": "(110)", "cells_in_the_ending": 1, "outer_planes_before_relaxing": "O, W at 1.0 Å, O at 1.5 Å, O at 1.9 Å (the cut goes through a plane of Sn₂O₂, and leaves it partly filled, with O)", "on_the_relaxed_bare_face": "each element's outermost atom lies at a depth of 0.0 Å for O, 1.5 Å for W and 3.0 Å for Sn", "hse06_gap_eV": 1.78, "r2scan_rvv10_gap_without_spin_orbit_coupling_eV": 1.25, "spin_orbit_coupling_included": true, "bare_ionisation_energy_eV": 7.19, "bare_electron_affinity_eV": 5.41}, "film": {"formula": "VNi3", "space_group": "I4/mmm", "lattice_lengths_A": [3.484, 3.484, 7.109], "face": "(112)", "cells_in_the_ending": 1, "outer_planes_before_relaxing": "VNi₃, VNi₃ at 2.0 Å", "on_the_relaxed_bare_face": "each element's outermost atom lies at a depth of 0.0 Å for Ni and 0.1 Å for V", "note": "The lattice lengths are the unstrained crystal's, and the bare levels the strained film's.", "bare_work_function_eV": 5.15}, "fit": "3 cells of VNi₃(112) on 1 of SnWO₄(110), with [1-10] along [001], in 64.4 Å² and 180 atoms; the film is strained by +1.1% and −0.4% in the plane and −0.1% along its normal", "values": {"electron_barrier_eV": 0.3, "hole_barrier_eV": 1.47, "work_of_separation_J_per_m2": 1.45, "shortest_distance_across_A": 1.83, "interface_dipole_eV": -0.57}, "standard_errors": {"work_of_separation_J_per_m2": 0.01, "electron_barrier_eV": 0.19, "hole_barrier_eV": 0.19, "interface_dipole_eV": 0.42, "shortest_distance_across_A": 0.07}, "definitions": {"electron_barrier_eV": "The substrate's conduction edge less the Fermi level.", "hole_barrier_eV": "The Fermi level less the substrate's valence edge.", "work_of_separation_J_per_m2": "The energy to part the interface into two relaxed slabs, with the film still strained.", "shortest_distance_across_A": "The shortest distance between an atom of the substrate and one of the film.", "interface_dipole_eV": "How far joining raises the film's levels against the substrate's, from where a common vacuum level puts them.", "standard_errors": "Rough allowances for tied endings, a field in a slab, charge in r²SCAN's bands or a semimetal's gap on the k-mesh. They aren't statistical, and leave out the method's own error."}, "search": ["the learned potential PET-MAD, with D3's dispersion, relaxed 48 placings of 3 pairs of endings, and has a work of separation of 1.09 J/m² for this one", "SnWO₄ ends, before relaxing and in one cell of its face, in O, W at 1.0 Å, O at 1.5 Å, O at 1.9 Å (the cut goes through a plane of Sn₂O₂, and leaves it partly filled, with O)", "VNi₃ ends, before relaxing and in one cell of its face, in VNi₃, VNi₃ at 2.0 Å"], "other_endings": ["in the same DFT with SnWO₄ ending in Sn, O at 0.4 Å, O at 0.9 Å, O at 1.3 Å (the cut goes through a plane of Sn₂O₂, and leaves it partly filled, with Sn), which ranks 0.04 J/m² behind: electron barrier 0.68 eV, hole barrier 1.10 eV, dipole −0.04 eV and work of separation 1.45 J/m², with a bare ionisation energy of 6.29 eV for SnWO₄ and V–O nearest across (its joined cell's furthest atom, of Sn, moved 2.83 Å; less sure, for a rearranged joined cell, a rearranged bare slab and the start of a reaction or of mixing)", "in the same DFT with SnWO₄ ending in SnO, O at 0.6 Å, WO at 1.1 Å, O₂ at 1.5 Å (the cut goes through a plane of Sn₂O₂, and leaves it partly filled, with SnO), which ranks 0.04 J/m² behind: electron barrier 0.18 eV, hole barrier 1.60 eV, dipole +0.27 eV and work of separation 1.44 J/m², with a bare ionisation energy of 6.47 eV for SnWO₄ and V–O nearest across (its joined cell's furthest atom, of Sn, moved 0.78 Å; less sure, for charge in r²SCAN's own bands and a rearranged bare slab)", "another pair of endings ties with the first, in this ranking or in the potential's alone, so its values could have come first"], "bonding": "shortest distance across 1.83 Å (V–O, the film's atom first); contacts within 1.17 times their covalent radii and 0.7 Å of both atoms' shortest: V–O 4.7 per nm² at 1.83–2.22 Å, Ni–O 4.7 per nm² at 1.88–2.20 Å, Ni–Sn 6.2 per nm² at 2.40–2.74 Å, Ni–W 3.1 per nm² at 2.53–2.81 Å", "structure": {"cell_A": [[4.98, 0.0, 0.0], [0.0, 12.926, 0.0], [0.0, 0.0, 50.4]], "symbols": "O W O O O O Sn Sn O W O O O O W O O Sn Sn O O W O O O O W O O Sn Sn O O W O O O O W O O Sn Sn O O W O O O O W O O Sn Sn O O W O O O O W O O Sn Sn O O W O O O O W O O Sn Sn O O W O O O O W O O Sn Sn O O W O O O O W O Sn Sn O O O O W O V Ni Ni Ni V Ni Ni Ni V Ni Ni Ni V Ni Ni Ni V Ni Ni Ni V Ni Ni Ni V Ni Ni Ni V Ni Ni Ni V Ni Ni Ni V Ni Ni Ni V Ni Ni Ni V Ni Ni Ni V Ni Ni Ni V Ni Ni Ni V Ni Ni Ni V Ni Ni Ni V Ni Ni Ni V Ni Ni Ni", "substrate_atoms": 108, "positions_from_the_learned_potential_A": [[0.74, 1.01, 7.18], [1.37, 1.38, 8.72], [2.18, 2.98, 8.66], [2.52, 0.08, 9.23], [4.97, 1.47, 9.92], [4.67, 11.82, 10.08], [1.37, 10.6, 10.35], [3.56, 3.81, 10.14], [0.0, 6.35, 10.55], [3.76, 0.21, 10.99], [2.48, 7.3, 11.1], [2.9, 1.89, 11.24], [1.96, 4.51, 11.37], [2.36, 12.07, 11.66], [1.23, 6.29, 11.75], [4.79, 0.15, 12.44], [0.56, 10.47, 12.38], [3.91, 8.96, 12.77], [1.37, 2.8, 12.64], [0.47, 7.59, 13.0], [0.02, 4.95, 13.08], [1.25, 11.85, 13.52], [2.49, 5.97, 13.58], [2.04, 0.53, 13.89], [2.99, 3.26, 13.95], [2.49, 10.8, 14.31], [3.74, 4.97, 14.36], [4.98, 11.82, 14.81], [4.49, 9.24, 14.97], [1.1, 7.78, 15.2], [3.59, 1.32, 15.2], [4.49, 6.32, 15.43], [4.98, 3.75, 15.59], [3.73, 10.63, 16.01], [2.49, 4.75, 16.07], [2.98, 12.31, 16.43], [2.0, 2.06, 16.48], [2.49, 9.62, 16.84], [1.24, 3.74, 16.9], [0.0, 10.62, 17.32], [0.49, 8.04, 17.48], [3.88, 6.59, 17.71], [1.39, 0.12, 17.71], [0.49, 5.13, 17.94], [0.0, 2.55, 18.1], [1.24, 9.43, 18.52], [2.49, 3.56, 18.58], [2.0, 11.11, 18.94], [2.98, 0.86, 18.99], [2.49, 8.42, 19.35], [3.73, 2.54, 19.42], [4.98, 9.42, 19.83], [4.49, 6.85, 19.99], [1.1, 5.39, 20.22], [3.59, 11.85, 20.22], [4.49, 3.93, 20.46], [4.98, 1.35, 20.61], [3.73, 8.24, 21.03], [2.49, 2.36, 21.09], [2.98, 9.92, 21.45], [2.0, 12.59, 21.5], [2.49, 7.22, 21.86], [1.24, 1.34, 21.93], [0.0, 8.23, 22.34], [0.49, 5.65, 22.5], [3.88, 4.19, 22.73], [1.39, 10.65, 22.73], [0.49, 2.73, 22.97], [0.0, 0.15, 23.13], [1.24, 7.04, 23.54], [2.49, 1.16, 23.61], [2.0, 8.72, 23.96], [2.98, 11.39, 24.01], [2.49, 6.02, 24.37], [3.73, 0.15, 24.44], [4.98, 7.03, 24.85], [4.49, 4.45, 25.01], [1.1, 2.99, 25.24], [3.59, 9.46, 25.24], [4.49, 1.53, 25.48], [4.98, 11.88, 25.64], [3.76, 5.8, 26.08], [2.5, 12.9, 26.19], [3.0, 7.48, 26.54], [2.0, 10.27, 26.64], [2.59, 4.74, 26.95], [1.22, 11.88, 26.95], [0.13, 5.85, 27.28], [0.5, 3.2, 27.48], [3.87, 1.81, 27.59], [1.36, 7.87, 27.85], [0.48, 0.43, 28.0], [4.57, 10.75, 27.9], [1.26, 4.5, 28.65], [2.08, 11.72, 28.91], [2.15, 6.15, 29.07], [2.45, 9.13, 29.48], [2.29, 3.48, 29.6], [3.66, 10.73, 29.41], [4.84, 4.69, 29.75], [1.17, 0.45, 30.14], [3.56, 5.95, 30.85], [4.4, 12.17, 30.17], [4.83, 9.36, 30.11], [2.8, 10.59, 31.46], [1.37, 7.42, 31.22], [1.4, 9.3, 31.13], [0.48, 10.8, 32.03], [4.15, 1.35, 43.13], [1.66, 1.36, 43.22], [2.89, 12.15, 43.19], [0.43, 12.15, 43.19], [1.66, 12.89, 41.25], [4.15, 12.87, 41.22], [0.4, 2.1, 41.19], [2.91, 2.1, 41.19], [4.15, 2.84, 39.18], [1.66, 2.85, 39.19], [2.9, 0.69, 39.2], [0.41, 0.69, 39.2], [1.66, 1.47, 37.2], [4.15, 1.46, 37.19], [0.41, 12.25, 37.19], [2.9, 12.24, 37.18], [4.14, 0.06, 35.12], [1.65, 0.07, 35.14], [2.89, 2.22, 35.18], [0.42, 2.22, 35.18], [1.66, 2.96, 33.22], [4.15, 2.95, 33.14], [0.45, 0.84, 33.13], [2.95, 0.82, 33.15], [4.15, 9.96, 43.13], [1.66, 9.98, 43.22], [2.89, 7.84, 43.19], [0.43, 7.84, 43.19], [1.66, 8.58, 41.25], [4.15, 8.56, 41.22], [0.4, 10.72, 41.19], [2.91, 10.71, 41.19], [4.15, 11.46, 39.18], [1.66, 11.47, 39.19], [2.9, 9.31, 39.2], [0.41, 9.31, 39.2], [1.67, 10.08, 37.19], [4.15, 10.08, 37.2], [0.42, 7.91, 37.19], [2.9, 7.91, 37.2], [4.11, 8.61, 35.23], [1.67, 8.65, 35.19], [2.91, 10.83, 35.18], [0.44, 10.85, 35.24], [1.8, 11.61, 33.11], [4.17, 11.62, 33.19], [0.38, 9.39, 33.37], [2.92, 9.39, 33.22], [4.15, 5.65, 43.13], [1.66, 5.67, 43.22], [2.89, 3.53, 43.19], [0.43, 3.53, 43.19], [1.66, 4.27, 41.25], [4.15, 4.25, 41.22], [0.4, 6.41, 41.19], [2.91, 6.41, 41.19], [4.15, 7.15, 39.18], [1.66, 7.16, 39.19], [2.9, 5.0, 39.2], [0.41, 5.0, 39.2], [1.65, 5.77, 37.19], [4.15, 5.77, 37.18], [0.41, 3.62, 37.18], [2.9, 3.62, 37.18], [4.14, 4.35, 35.1], [1.65, 4.36, 35.16], [2.88, 6.48, 35.18], [0.41, 6.51, 35.16], [1.6, 7.26, 33.03], [4.1, 7.26, 33.18], [0.37, 5.06, 33.17], [2.86, 5.07, 33.13]], "relaxed_positions_A": [[0.74, 1.01, 7.18], [1.37, 1.38, 8.72], [2.18, 2.98, 8.66], [2.52, 0.08, 9.23], [4.97, 1.47, 9.92], [4.67, 11.82, 10.08], [1.37, 10.6, 10.35], [3.56, 3.81, 10.14], [0.0, 6.35, 10.55], [3.76, 0.21, 10.99], [2.48, 7.3, 11.1], [2.9, 1.89, 11.24], [1.96, 4.51, 11.37], [2.36, 12.07, 11.66], [1.23, 6.29, 11.75], [4.79, 0.15, 12.44], [0.56, 10.47, 12.38], [3.91, 8.96, 12.77], [1.37, 2.8, 12.64], [0.47, 7.59, 13.0], [0.02, 4.95, 13.08], [1.25, 11.85, 13.52], [2.49, 5.97, 13.58], [2.04, 0.53, 13.89], [2.99, 3.26, 13.95], [2.49, 10.8, 14.31], [3.74, 4.97, 14.36], [4.98, 11.82, 14.81], [4.49, 9.24, 14.97], [1.1, 7.78, 15.2], [3.59, 1.32, 15.2], [4.49, 6.32, 15.43], [4.98, 3.75, 15.59], [3.73, 10.63, 16.01], [2.49, 4.75, 16.07], [2.98, 12.31, 16.43], [2.0, 2.06, 16.48], [2.49, 9.62, 16.84], [1.24, 3.74, 16.9], [0.0, 10.62, 17.32], [0.49, 8.04, 17.48], [3.88, 6.59, 17.71], [1.39, 0.12, 17.71], [0.49, 5.13, 17.94], [0.0, 2.55, 18.1], [1.24, 9.43, 18.52], [2.49, 3.56, 18.58], [2.0, 11.11, 18.94], [2.98, 0.86, 18.99], [2.49, 8.42, 19.35], [3.73, 2.54, 19.42], [4.98, 9.42, 19.83], [4.49, 6.85, 19.99], [1.1, 5.39, 20.22], [3.59, 11.85, 20.22], [4.49, 3.93, 20.46], [4.98, 1.35, 20.61], [3.73, 8.24, 21.03], [2.49, 2.36, 21.09], [2.98, 9.92, 21.45], [2.0, 12.59, 21.5], [2.49, 7.22, 21.86], [1.24, 1.34, 21.93], [0.0, 8.23, 22.34], [0.49, 5.65, 22.5], [3.88, 4.19, 22.73], [1.39, 10.65, 22.73], [0.49, 2.73, 22.97], [0.0, 0.15, 23.13], [1.24, 7.04, 23.54], [2.49, 1.16, 23.61], [2.0, 8.72, 23.96], [2.98, 11.39, 24.01], [2.49, 6.02, 24.37], [3.73, 0.15, 24.44], [4.98, 7.03, 24.85], [4.49, 4.45, 25.01], [1.1, 2.99, 25.24], [3.59, 9.46, 25.24], [4.49, 1.53, 25.48], [4.98, 11.88, 25.64], [3.72, 5.82, 26.07], [2.53, 12.88, 26.15], [3.0, 7.52, 26.51], [2.0, 10.15, 26.59], [2.53, 4.8, 26.97], [1.22, 11.91, 26.97], [0.08, 5.85, 27.27], [0.5, 3.19, 27.48], [3.88, 1.75, 27.69], [1.32, 8.31, 27.63], [0.46, 0.37, 27.86], [4.78, 10.68, 28.0], [1.12, 4.59, 28.58], [2.33, 11.74, 28.7], [2.09, 6.1, 29.16], [2.4, 9.21, 29.38], [2.12, 3.58, 29.7], [3.71, 10.84, 29.44], [4.66, 4.75, 29.65], [-0.58, 1.29, 31.09], [3.05, 5.19, 30.83], [4.5, 12.19, 30.23], [4.82, 9.26, 30.15], [2.84, 10.54, 31.41], [1.67, 7.46, 31.35], [1.4, 9.27, 31.04], [0.57, 10.74, 32.09], [4.28, 1.39, 43.23], [1.79, 1.4, 43.31], [3.02, 12.19, 43.29], [0.56, 12.19, 43.29], [1.79, 12.93, 41.35], [4.28, 12.91, 41.32], [0.53, 2.14, 41.29], [3.04, 2.14, 41.29], [4.28, 2.89, 39.27], [1.79, 2.89, 39.29], [3.03, 0.73, 39.3], [0.54, 0.73, 39.3], [1.79, 1.49, 37.28], [4.28, 1.49, 37.28], [0.54, 12.27, 37.28], [3.03, 12.26, 37.27], [4.28, 0.06, 35.22], [1.79, 0.07, 35.25], [3.04, 2.23, 35.26], [0.56, 2.24, 35.27], [1.8, 2.95, 33.31], [4.3, 2.99, 33.23], [0.62, 0.85, 33.26], [3.05, 0.84, 33.22], [4.28, 10.0, 43.23], [1.79, 10.02, 43.31], [3.02, 7.88, 43.29], [0.56, 7.88, 43.29], [1.79, 8.62, 41.35], [4.28, 8.6, 41.32], [0.53, 10.76, 41.29], [3.04, 10.76, 41.29], [4.28, 11.5, 39.27], [1.79, 11.51, 39.29], [3.03, 9.35, 39.3], [0.54, 9.35, 39.3], [1.79, 10.11, 37.29], [4.27, 10.11, 37.28], [0.54, 7.95, 37.28], [3.03, 7.94, 37.29], [4.25, 8.63, 35.27], [1.81, 8.68, 35.26], [3.02, 10.85, 35.25], [0.56, 10.85, 35.31], [1.92, 11.64, 33.11], [4.3, 11.67, 33.3], [0.54, 9.41, 33.42], [3.08, 9.42, 33.29], [4.28, 5.7, 43.23], [1.79, 5.71, 43.31], [3.02, 3.57, 43.29], [0.56, 3.57, 43.29], [1.79, 4.31, 41.35], [4.28, 4.29, 41.32], [0.53, 6.45, 41.29], [3.04, 6.45, 41.29], [4.28, 7.19, 39.27], [1.79, 7.2, 39.29], [3.03, 5.04, 39.3], [0.54, 5.04, 39.3], [1.78, 5.8, 37.29], [4.28, 5.79, 37.28], [0.55, 3.65, 37.27], [3.04, 3.65, 37.27], [4.3, 4.37, 35.2], [1.8, 4.38, 35.22], [3.02, 6.51, 35.26], [0.56, 6.53, 35.27], [1.78, 7.27, 33.16], [4.28, 7.29, 33.3], [0.55, 5.1, 33.26], [3.05, 5.12, 33.23]], "largest_force_eV_per_A": 0.042}, "notes_on_the_results": {"warnings": ["SnWO₄'s bare levels, and so the dipole, are those of its partly filled plane, and may be far from a real surface's. So may the line-up, where the crystals hardly bond.", "The joined cell has rearranged, moving an atom of Sn in SnWO₄ by 2.0 Å, and another search could end elsewhere.", "The crystals have begun to react or mix, and the values include that. These atoms have lost at least half of their shortest bonds to their own crystal, and are bonded to the other: 1 Sn of SnWO₄ (from O to Ni) and 1 O of SnWO₄ (from Sn to V)."]}, "run_times": ["structure search with the learned potential PET-MAD and D3 (180 atoms): 663 s on 16 vCPUs (AMD EPYC).", "r²SCAN+rVV10 potentials and edges of a bulk crystal in our DFT code (24 atoms): 9 s on 16 vCPUs (AMD EPYC).", "HSE06 band edges of a bulk crystal in our DFT code (24 atoms): 11 s on 60 vCPUs (AMD EPYC).", "r²SCAN+rVV10 relaxation of a slab in our DFT code, 7 runs (72 to 180 atoms): 213 to 2,672 s each on 16 vCPUs (Intel Xeon).", "r²SCAN+rVV10 single point of a slab in our DFT code, 3 runs (180 atoms): 639 to 916 s each on 60 vCPUs (Intel Xeon).", "r²SCAN+rVV10 single point of a slab in our DFT code, 4 runs (72 to 108 atoms): 229 to 473 s each on 16 vCPUs (AMD EPYC, Intel Xeon)."]}